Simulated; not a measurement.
{"material": "R-3m GaGeTe(0001) on P-3m1 SrMg₂Bi₂(0001)", "family": "junctions of semiconductors and insulators", "design": {"substrate": "SrMg2Bi2", "film": "GaGeTe", "fit": 1}, "method": "One abrupt interface between two stoichiometric slabs in vacuum, at 0 K, with the film strained to the substrate. Indices are on the axes of each space group's standard setting. Each crystal was relaxed beforehand in r²SCAN+rVV10 in VASP. The learned potential PET-MAD ranked its faces and endings, and with D3 chose the arrangement, and but for magnetic metals and some other magnets set the film's thinning and inner displacements and each slab's far face, which DFT holds as they are. r²SCAN+rVV10 in our DFT code (PAW, 480 eV, dipole correction) relaxed up to 6 Å on each side of the interface, and the same atoms of each slab alone, for up to three pairs of endings. The values are those of the pair with the highest work of separation less the cost of its two cuts, which is the potential's less what the bare slabs gain in DFT. Band edges are those of the unstrained bulk crystals in HSE06, plus any spin–orbit shift, lined up by the atoms' potentials in each slab's middle, and followed to the interface along any field there. The spin–orbit shifts of SrMg₂Bi₂ and GaGeTe are HSE06's own, on that build. They're how far the whole zone's edges move, against the mean potential, when the coupling is turned on.", "check_against_measurements": {"summary": "The valence offsets were compared with published measurements on 103 pairs, whatever face was measured, and the conduction offsets on 40, many of them derived from measured gaps. They were 0.91 and 0.93 eV off (root mean square). Half of the valence offsets were within 0.38 eV, but 19 missed by over 1 eV, and the worst by 3.9 eV. Sorted afterwards, those with a face that is said to be made neutral by a partly filled plane, or with a warning of a field, did no better than predicting no change, and those with a gap of over 6 eV were about 1.2 eV off. The work and the dipole are unchecked. About a fifth of the library was added after this comparison: most of its magnets, ordered alloys and semimetals, every crystal of over 24 atoms, and those with Pr, Nd or a noble gas.", "properties": {"valence offset": {"bar": "missed, with a mean error in a change of 0.92 eV, against a bar of 0.35 and 1.76 for predicting no change", "least_change_taken_as_resolved": "0.95 eV"}, "conduction offset": {"bar": "missed, with a mean error in a change of 0.70 eV, against a bar of 0.35 and 1.42 for predicting no change", "least_change_taken_as_resolved": "0.95 eV"}}}, "known_limit": "Our DFT code often warns that a k-mesh, which is shifted off Γ, lacks the crystal's symmetry. For 107 bulk crystals with that warning, the HSE06 gaps were within 0.1 eV of VASP's. Its effect on the slabs is untested.", "warnings": ["Nothing tests how far the two crystals would react in time, or whether this interface could be grown. Other faces, endings or oxygen contents can give very different values."], "caution": "Some of these results are doubtful; see the notes after them.", "substrate": {"formula": "SrMg2Bi2", "space_group": "P-3m1", "lattice_lengths_A": [4.796, 4.796, 7.939], "face": "(0001)", "cells_in_the_ending": 1, "outer_planes_before_relaxing": "Mg, Bi at 1.0 Å, Sr at 3.0 Å", "on_the_relaxed_bare_face": "each element's outermost atom lies at a depth of 0.0 Å for Mg, 0.6 Å for Bi and 2.7 Å for Sr", "hse06_gap_eV": 0.48, "r2scan_rvv10_gap_without_spin_orbit_coupling_eV": 1.14, "spin_orbit_coupling_included": true, "bare_ionisation_energy_eV": 3.39, "bare_electron_affinity_eV": 2.91}, "film": {"formula": "GaGeTe", "space_group": "R-3m", "lattice_lengths_A": [4.054, 4.054, 35.182], "face": "(0001)", "cells_in_the_ending": 1, "outer_planes_before_relaxing": "Te, Ga at 1.3 Å", "on_the_relaxed_bare_face": "each element's outermost atom lies at a depth of 0.0 Å for Te, 1.2 Å for Ga and 3.6 Å for Ge", "note": "The lattice lengths are the unstrained crystal's, and the bare levels the strained film's.", "hse06_gap_eV": 0.79, "r2scan_rvv10_gap_without_spin_orbit_coupling_eV": 0.51, "spin_orbit_coupling_included": true, "bare_ionisation_energy_eV": 4.68, "bare_electron_affinity_eV": 3.89}, "fit": "4 cells of GaGeTe(0001) on 3 of SrMg₂Bi₂(0001), with [11-20] along [1-100], in 59.8 Å² and 93 atoms; the film is strained by +2.5% and +2.5% in the plane and −1.3% along its normal", "values": {"valence_offset_eV": null, "conduction_offset_eV": null, "work_of_separation_J_per_m2": 0.29, "shortest_distance_across_A": 3.28, "interface_dipole_eV": null, "alignment": null}, "standard_errors": {"valence_offset_eV": null, "conduction_offset_eV": null, "interface_dipole_eV": null}, "definitions": {"valence_offset_eV": "The film's valence edge less the substrate's.", "conduction_offset_eV": "The film's conduction edge less the substrate's.", "work_of_separation_J_per_m2": "The energy to part the interface into two relaxed slabs, with the film still strained.", "shortest_distance_across_A": "The shortest distance between an atom of the substrate and one of the film.", "interface_dipole_eV": "How far joining raises the film's levels against the substrate's, from where a common vacuum level puts them.", "standard_errors": "Rough allowances for tied endings, a field in a slab, charge in r²SCAN's bands or a semimetal's gap on the k-mesh. They aren't statistical, and leave out the method's own error."}, "search": ["the learned potential PET-MAD, with D3's dispersion, relaxed 32 placings, and has a work of separation of 0.35 J/m² for this one", "SrMg₂Bi₂ ends, before relaxing and in one cell of its face, in Mg, Bi at 1.0 Å, Sr at 3.0 Å", "GaGeTe ends, before relaxing and in one cell of its face, in Te, Ga at 1.3 Å"], "other_endings": [], "bonding": "shortest distance across 3.28 Å (Te–Mg, the film's atom first); contacts within 1.17 times their covalent radii and 0.7 Å of both atoms' shortest: none", "structure": {"cell_A": [[0.0, 8.307, 0.0], [-7.194, -4.153, 0.0], [0.0, 0.0, 57.6]], "symbols": "Mg Bi Sr Bi Mg Mg Bi Sr Bi Mg Mg Bi Sr Bi Mg Mg Bi Sr Bi Mg Mg Bi Sr Bi Mg Mg Bi Sr Bi Mg Mg Bi Sr Bi Mg Mg Bi Sr Bi Mg Mg Bi Sr Bi Mg Te Ga Ge Ge Ga Te Te Ga Ge Ge Ga Te Te Ga Ge Ge Ga Te Te Ga Ge Ge Ga Te Te Ga Ge Ge Ga Te Te Ga Ge Ge Ga Te Te Ga Ge Ge Ga Te Te Ga Ge Ge Ga Te", "substrate_atoms": 45, "positions_from_the_learned_potential_A": [[-2.4, 1.39, 6.76], [-4.8, 2.77, 7.33], [-4.79, 0.0, 9.46], [-2.4, 1.38, 11.49], [-4.8, 2.77, 12.45], [-2.4, 1.38, 14.44], [-4.8, 2.77, 15.4], [-4.8, 0.0, 17.42], [-2.4, 1.38, 19.43], [-4.8, 2.77, 20.39], [-2.4, 1.38, 22.38], [-4.8, 2.77, 23.34], [-4.79, -0.0, 25.43], [-2.34, 1.35, 27.4], [-4.73, 2.73, 28.22], [-4.8, -2.77, 6.76], [-0.0, 2.77, 7.33], [-7.19, -4.15, 9.46], [-4.8, -2.77, 11.49], [-0.0, 2.77, 12.45], [-4.8, -2.77, 14.44], [-0.0, 2.77, 15.4], [0.0, 0.0, 17.42], [-4.8, -2.77, 19.43], [-0.0, 2.77, 20.39], [-4.8, -2.77, 22.38], [-0.0, 2.77, 23.34], [-7.19, 4.15, 25.37], [-4.85, 5.51, 27.4], [-0.0, 2.85, 28.22], [-0.0, 5.54, 6.76], [-2.4, -1.38, 7.33], [-2.39, 4.16, 9.46], [-0.0, 5.54, 11.49], [-2.4, 6.92, 12.45], [-0.0, 5.54, 14.44], [-2.4, 6.92, 15.4], [-2.4, 4.15, 17.42], [-0.0, 5.54, 19.43], [-2.4, 6.92, 20.39], [-0.0, 5.54, 22.38], [-2.4, 6.92, 23.34], [-2.4, 4.15, 25.42], [-0.0, 5.59, 27.39], [-2.47, 6.88, 28.22], [-4.79, 0.01, 50.84], [-2.39, 0.01, 49.63], [-2.39, 0.01, 47.2], [-3.59, 2.09, 46.43], [-3.59, 2.09, 44.0], [-1.19, 2.09, 42.79], [-3.59, 2.09, 39.26], [-4.79, 4.16, 38.04], [-1.19, 2.09, 35.61], [-2.39, 0.03, 34.85], [-2.35, 0.05, 32.42], [-3.67, 2.13, 31.18], [-4.79, 4.16, 50.84], [-2.39, 4.16, 49.63], [-2.39, 4.16, 47.2], [-3.59, -2.07, 46.43], [-3.59, -2.07, 44.0], [-1.19, 6.24, 42.79], [-3.59, -2.07, 39.26], [-4.79, 0.01, 38.04], [-1.19, 6.24, 35.61], [-2.39, 4.16, 34.84], [-2.39, 4.16, 32.41], [-3.51, -2.01, 31.19], [-1.19, 2.08, 50.84], [-5.99, -2.07, 49.63], [-5.99, -2.07, 47.2], [-7.19, 0.01, 46.43], [-7.18, 0.01, 44.0], [-4.79, 0.01, 42.79], [-7.19, 0.01, 39.26], [-1.19, 6.24, 38.04], [-4.79, 0.01, 35.61], [-5.97, -2.08, 34.86], [-5.98, -2.12, 32.42], [-7.18, -0.08, 31.18], [-1.19, 6.24, 50.84], [-5.99, 2.08, 49.63], [-5.99, 2.09, 47.2], [-7.19, -4.14, 46.43], [-7.18, -4.14, 44.0], [-4.79, 4.16, 42.79], [-7.19, -4.14, 39.26], [-1.19, 2.09, 38.04], [-4.79, 4.16, 35.61], [-6.0, 2.08, 34.85], [-6.04, 2.1, 32.42], [-7.18, -4.14, 31.13]], "relaxed_positions_A": [[-2.4, 1.39, 6.76], [-4.8, 2.77, 7.33], [-4.79, 0.0, 9.46], [-2.4, 1.38, 11.49], [-4.8, 2.77, 12.45], [-2.4, 1.38, 14.44], [-4.8, 2.77, 15.4], [-4.8, 0.0, 17.42], [-2.4, 1.38, 19.43], [-4.8, 2.77, 20.39], [-2.4, 1.38, 22.38], [-4.8, 2.77, 23.34], [-4.79, -0.0, 25.37], [-2.35, 1.35, 27.44], [-4.74, 2.74, 28.18], [-4.8, -2.77, 6.76], [-0.0, 2.77, 7.33], [-7.19, -4.15, 9.46], [-4.8, -2.77, 11.49], [0.0, 2.77, 12.45], [-4.8, -2.77, 14.44], [0.0, 2.77, 15.4], [0.0, 0.0, 17.42], [-4.8, -2.77, 19.43], [0.0, 2.77, 20.39], [-4.8, -2.77, 22.38], [0.0, 2.77, 23.34], [-7.19, 4.15, 25.32], [-4.84, 5.51, 27.45], [0.0, 2.82, 28.18], [-0.0, 5.54, 6.76], [-2.4, -1.38, 7.33], [-2.39, 4.16, 9.46], [0.0, 5.54, 11.49], [-2.4, 6.92, 12.45], [0.0, 5.54, 14.44], [-2.4, 6.92, 15.4], [-2.4, 4.15, 17.42], [0.0, 5.54, 19.43], [-2.4, 6.92, 20.39], [0.0, 5.54, 22.38], [-2.4, 6.92, 23.34], [-2.4, 4.15, 25.37], [0.0, 5.59, 27.45], [-2.44, 6.89, 28.19], [-4.78, 0.02, 50.86], [-2.38, 0.02, 49.65], [-2.38, 0.02, 47.22], [-3.58, 2.1, 46.45], [-3.58, 2.1, 44.02], [-1.18, 2.1, 42.81], [-3.58, 2.1, 39.28], [-4.78, 4.18, 38.06], [-1.18, 2.1, 35.63], [-2.38, 0.03, 34.87], [-2.36, 0.03, 32.44], [-3.65, 2.11, 31.22], [-4.78, 4.18, 50.86], [-2.38, 4.18, 49.65], [-2.38, 4.18, 47.22], [-3.58, -2.05, 46.45], [-3.58, -2.05, 44.02], [-1.18, 6.25, 42.81], [-3.58, -2.05, 39.28], [-4.78, 0.02, 38.06], [-1.18, 6.25, 35.63], [-2.38, 4.17, 34.87], [-2.39, 4.16, 32.43], [-3.53, -2.03, 31.22], [-1.18, 2.1, 50.86], [-5.98, -2.05, 49.65], [-5.98, -2.05, 47.22], [-7.18, 0.02, 46.45], [-7.18, 0.02, 44.02], [-4.78, 0.02, 42.81], [-7.18, 0.03, 39.28], [-1.18, 6.25, 38.06], [-4.78, 0.02, 35.63], [-5.97, -2.07, 34.87], [-5.98, -2.11, 32.43], [-7.19, -0.06, 31.22], [-1.18, 6.25, 50.86], [-5.98, 2.1, 49.65], [-5.98, 2.1, 47.22], [-7.18, -4.13, 46.45], [-7.18, -4.13, 44.02], [-4.78, 4.18, 42.81], [-7.18, -4.13, 39.28], [-1.18, 2.1, 38.06], [-4.78, 4.18, 35.63], [-5.99, 2.09, 34.87], [-6.03, 2.1, 32.43], [-7.19, -4.14, 31.15]], "largest_force_eV_per_A": 0.011}, "notes_on_the_results": {"warnings": ["The comparison with measurements had no search of the whole zone, and took every spin–orbit shift from r²SCAN, so it doesn't test how the edges of SrMg₂Bi₂ and GaGeTe are found here."], "why_null": "Values of valence_offset_eV, conduction_offset_eV, interface_dipole_eV and alignment that aren't known to be sound are left out."}, "run_times": ["structure search with the learned potential PET-MAD and D3 (93 atoms): 121 s on 16 vCPUs (AMD EPYC).", "r²SCAN+rVV10 potentials and edges of a bulk crystal in our DFT code, 2 runs (5 to 6 atoms): 5 s each on 16 vCPUs (AMD EPYC).", "HSE06 band edges of a bulk crystal in our DFT code, 2 runs (5 to 6 atoms): 10 to 15 s each on 16 vCPUs (AMD EPYC).", "r²SCAN+rVV10 relaxation of a slab in our DFT code, 3 runs (45 to 93 atoms): 32 to 163 s each on 16 vCPUs (AMD EPYC).", "r²SCAN+rVV10 single point of a slab in our DFT code, 3 runs (45 to 93 atoms): 55 to 242 s each on 16 vCPUs (AMD EPYC, Intel Xeon).", "HSE06 band edges of SrMg₂Bi₂, at listed points and over the zone, in our DFT code (5 atoms): 22 s on 16 vCPUs (Intel Xeon).", "HSE06 band edges of SrMg₂Bi₂ over the zone, without and with spin–orbit coupling, each started from r²SCAN, in our DFT code (5 atoms): 219 s on 16 vCPUs (Intel Xeon).", "HSE06 band edges of GaGeTe, at listed points and over the zone, in our DFT code (6 atoms): 14 s on 16 vCPUs (AMD EPYC).", "HSE06 band edges of GaGeTe over the zone, without and with spin–orbit coupling, each started from r²SCAN, in our DFT code (6 atoms): 75 s on 16 vCPUs (Intel Xeon)."]}